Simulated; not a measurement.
{"series": "Adsorption of Zr(NMe2)4 on wurtzite ZnO(10-10)", "what_changes": "how the surface is ended", "about": "These values are gathered from the members' own records, and the series may have further members that aren't given here. A pair of members is compared in the methods that have both. The methods disagree on it if two put it in opposite orders, each by more than any stated margin, and it's otherwise too close to tell if one is within that margin. Signs are counted likewise. A percentage is null where the mean size is within the margin. Agreement between methods doesn't show that they're right.", "quantities": [{"quantity": "adsorption energy, in eV", "methods_and_checks": ["Plane-wave PAW DFT, with one adsorbate in a periodic slab's cell. A learned potential proposed the poses, r²SCAN+rVV10 relaxed the best, and the other functionals took its lowest structure, which they relaxed again on metals and left as it was elsewhere, so another form may be lower in them. Each value is for the lowest structure found in which the adsorbate stays whole, counted from the clean slab and the free adsorbate, and is negative for binding. A member that reacted in every start, or in effect in its lowest structure, is missing. Reactions weren't searched for and no barrier was calculated, so a member with no remark on a lower product may be only metastable too. Members can also differ in their cell, as each one's coverage shows, and unlike surfaces in their slab's thickness and in how fully they're ended."], "members": [{"member": "bare wurtzite ZnO(10-10)", "note": "0.5 per nm²; Zr bonded to the surface's O at 2.18 Å; its class is unchecked against measurements", "r²SCAN+rVV10": -4.18, "rev-vdW-DF2": -3.49, "RPBE-D3": -3.85, "HSE06-D3": -3.99, "ωB97M-V": -4.32}, {"member": "fluorinated wurtzite ZnO(10-10), with 11.9 F per nm²", "note": "0.5 per nm²; Zr bonded to the surface's F at 2.20 Å, with 1 Zn–O bond of the slab opened; counted from a metastable form of the clean slab; its class is unchecked against measurements", "r²SCAN+rVV10": -3.04, "rev-vdW-DF2": -2.6, "RPBE-D3": -2.52, "HSE06-D3": -2.79, "ωB97M-V": -2.99}, {"member": "hydroxylated wurtzite ZnO(10-10), with 3.0 terminal OH, 3.0 bridging OH and 3.0 H₂O per nm²", "note": "0.7 per nm²; Zr bonded to the surface's O at 2.30 Å, hydrogen-bonded, with 1 O–H bond of the slab opened; the search also met a lower product of a reaction, at -2.33 eV in r²SCAN+rVV10; its class is unchecked against measurements; its own record has a doubt", "r²SCAN+rVV10": -1.49, "rev-vdW-DF2": -1.12, "RPBE-D3": -1.39, "HSE06-D3": -1.35}], "agreement": {"margin": 0.05, "all methods": {"on_each_member's_sign": {"agree": 3, "disagree": 0}, "on_each_pair's_order": {"agree": 3, "disagree": 0}}, "rev-vdW-DF2 against r²SCAN+rVV10": {"on_each_member's_sign": {"agree": 3, "disagree": 0}, "on_each_pair's_order": {"agree": 3, "disagree": 0}, "mean_difference": 0.5, "mean_absolute_difference_as_percent_of_the_mean_size": 17.2, "mean_absolute_difference_in_changes_between_members_as_percent_of_their_mean_size": 11.9}, "RPBE-D3 against r²SCAN+rVV10": {"on_each_member's_sign": {"agree": 3, "disagree": 0}, "on_each_pair's_order": {"agree": 3, "disagree": 0}, "mean_difference": 0.317, "mean_absolute_difference_as_percent_of_the_mean_size": 10.9, "mean_absolute_difference_in_changes_between_members_as_percent_of_their_mean_size": 15.6}, "HSE06-D3 against r²SCAN+rVV10": {"on_each_member's_sign": {"agree": 3, "disagree": 0}, "on_each_pair's_order": {"agree": 3, "disagree": 0}, "mean_difference": 0.193, "mean_absolute_difference_as_percent_of_the_mean_size": 6.7, "mean_absolute_difference_in_changes_between_members_as_percent_of_their_mean_size": 4.1}, "ωB97M-V against r²SCAN+rVV10": {"on_each_member's_sign": {"agree": 2, "disagree": 0}, "on_each_pair's_order": {"agree": 1, "disagree": 0}, "mean_difference": -0.045, "mean_absolute_difference_as_percent_of_the_mean_size": 2.6, "mean_absolute_difference_in_changes_between_members_as_percent_of_their_mean_size": 16.7}}}]}